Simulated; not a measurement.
{"formula": "LaMg4Pt", "space_group": "Pmma", "property": "plasma frequency and Fermi velocity", "method": {"name": "r²SCAN", "program": "The DFT code and BoltzTraP2 26.3.1", "known_error": "In our tests on 28 metals, its plasma frequencies missed the measured ones by 13% in the median and were mostly too high, most of all in the magnets Fe and FeSn, at 1.7 and 2.6 times the measured."}, "notes": ["BoltzTraP2 interpolated the bands from 2232 irreducible k-points. The sums over the Fermi surface are at 300 K, without spin–orbit coupling. The plasma frequency is Drude's, unscreened. All electrons are taken to have one mean free path λ, which isn't calculated. Correlations that make electrons heavier are left out."], "structure": {"cell": {"a": 8.705, "b": 4.305, "c": 7.572}, "sites": [["La", "2e", 0.25, 0, 0.4051], ["Mg", "2a", 0, 0, 0], ["Mg", "2f", 0.25, 0.5, 0.039], ["Mg", "4j", 0.0648, 0.5, 0.7044], ["Pt", "2e", 0.25, 0, 0.7955]], "relaxed_in": "r²SCAN", "starting_structure": "a guess, made by putting other elements into a known structure and scaling its cell"}, "values": {"plasma_frequency_eV": 3.34, "rms_fermi_velocity_1e5_m_per_s": 3.74, "resistivity_times_mean_free_path_1e-16_ohm_m2": 18.1, "lowest_plasma_frequency_eV": 2.79, "highest_plasma_frequency_eV": 4.05, "resistivity_times_mean_free_path_along_best_axis_1e-16_ohm_m2": 13.2, "resistivity_times_mean_free_path_along_worst_axis_1e-16_ohm_m2": 23.4}, "ground_state": {"method": "r²SCAN", "program": "dft", "energy_above_hull_meV_per_atom": 20, "magnetic_order": "none"}, "notes_on_the_results": {"notes": ["The plasma frequency is 4.05 eV along b, 3.04 along a and 2.79 along c, with a root mean square of 3.34. On their own k-mesh, these sums have 0.72 states per eV and atom at the Fermi level.", "The resistivity times λ is 13.2 × 10⁻¹⁶ Ω m² along b, 21.2 along a and 23.4 along c, with a harmonic mean of 18.1."]}, "run_times": {"this_property": ["r²SCAN single point with band energies, 10 runs (12 atoms, 168 k-points): from 9 s (bands at 60 k-points) to 36 s (bands at 1,116 k-points) on 16 vCPUs (AMD EPYC), summing to 3.5 min.", "BoltzTraP2, band interpolation and Boltzmann transport, 5 runs (12 atoms): from 3 s (6 bands, 60 irreducible k-points) to 33 s (7 bands, 2,232 irreducible k-points) on 4 vCPUs (AMD EPYC), summing to 49 s.", "Together these used 59 vCPU-minutes."]}}